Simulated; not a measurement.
{"formula": "BaCuCmTe3", "space_group": "Cmcm", "property": "Bader charges", "method": {"name": "r²SCAN+rVV10, with Bader's analysis of the density", "program": "our DFT code", "known_error": "In our tests on over 100 crystals, our DFT code's and VASP's mean charges of an element differed by 0.01 e in the median, and by about 0.3 e at most, in perchlorates, where our DFT code's match a calculation with all the electrons."}, "notes": ["Sites are numbered by element in the order of the structure's list, and are given only where an element's atoms differ by 0.05 e or more.", "A Bader charge is not an oxidation state: in a salt it's usually smaller, and in an alloy it also counts how the atoms share the space.", "Our own script averages the atoms' charges, and gives any maximum of the density on a bond between two like atoms of a non-metal or metalloid to those atoms.", "The values leave out spin–orbit coupling.", "The remaining notes are on the crystal's structure and ground state.", "Nearly all the compounds of Cm from which the hull is built are copies of like elements' compounds, so a missing competing phase is likelier than usual.", "Without spin–orbit coupling, a narrow gap in r²SCAN+rVV10 of a compound of Sb, Te, Hg or Tl can be too wide as well as too narrow.", "With spin–orbit coupling a gap in r²SCAN+rVV10 is usually too narrow, so it needn't be nearer the real one than the gap without.", "r²SCAN+rVV10 can choose the wrong magnetic order, or give one to a crystal that really has none."], "structure": {"cell": {"a": 4.446, "b": 14.802, "c": 11.515}, "sites": [["Ba", "4c", 0, 0.2516, 0.25], ["Cu", "4c", 0, 0.5335, 0.25], ["Cm", "4a", 0, 0, 0], ["Te", "4c", 0, 0.9305, 0.25], ["Te", "8f", 0, 0.361, 0.5649]], "relaxed_in": "r²SCAN+rVV10", "starting_structure": "a guess, made by putting other elements into another crystal's structure, with its cell estimated from like compounds, by learned potentials and a fit to DFT's volumes"}, "values": {"mean_charges_e": {"Ba": 1.41, "Cu": 0.16, "Cm": 1.62, "Te": -1.07}, "charges_of_unlike_sites_e": {"Te1": -1.03, "Te2": -1.08}, "mean_basin_volumes_Å3": {"Ba": 28.2, "Cu": 16.5, "Cm": 21.3, "Te": 41.1}}, "ground_state": {"method": "r²SCAN+rVV10", "program": "our DFT code", "energy_above_hull_meV_per_atom": 0, "magnetic_order": "antiferromagnetic"}, "run_times": {"this_property": ["Our DFT code, r²SCAN+rVV10 single point with Bader charges (12 atoms, 120 k-points, spin-polarised): 44 s on 16 vCPUs (AMD EPYC)."]}}